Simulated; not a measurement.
{"formula": "RaGdB12", "space_group": "P4/mmm", "property": "orbital make-up of the electronic states", "method": {"name": "r²SCAN, with Löwdin's projections of the states", "program": "our DFT code", "known_error": "In our tests on 61 crystals, our DFT code and VASP agreed within 0.05 eV on a centre and 1 point on a share nine times in ten, but another choice of orbitals often changes a share by 10 to 60% of itself, and typically moves a centre by 0.1 eV, or by 0.3 for an early metal's d and 0.7 for a metal's p."}, "notes": ["Our DFT code projects the states on free atoms' orbitals, made orthogonal by Löwdin's method, and our own script averages over energy, so counts and shares are approximate.", "A shell's centre is the mean energy of the middle 80% of its filled states, over all its element's atoms, and its marks are the means around their 10% and 90% points. Its count includes its share of the bonds, so a formally empty shell has one too.", "r²SCAN puts Gd's filled 4f states about 3 eV too high, and its empty ones too low.", "Energies are from the Fermi level, and states are counted down to −12 eV, or −17 for Gd 5d and B 2p. A shell may have gaps between its marks, so its centre is a mean and needn't be a level. Weight in a distant band can pull a mark far out, and the centre too.", "Densities of states are of both spins, and are converged to about 5%, except beside narrow peaks and in dips. Those at the Fermi level are averaged over about 0.1 eV, so beside a steep edge they take in its tail.", "The rest of the states lies in shells that aren't named, such as most elements' outer s, or in no orbital, as between the atoms. Most metals' empty p shells aren't projected on, so their neighbours' counts and shares take in part of that weight.", "The empty d shell of Ra is projected on for the shares, and not for the counts.", "The d shells of Ra and Gd are wide enough to take in part of the neighbours' states, so their weight in the filled states and at the Fermi level can be too high.", "These states are calculated without spin–orbit coupling, which would split Gd 4f.", "The remaining notes are on the crystal's structure and ground state.", "Nearly all the compounds of Ra from which the hull is built are copies of like elements' compounds, so a missing competing phase is likelier than usual.", "r²SCAN can choose the wrong magnetic order in a metal."], "values": {"filled_shells": {"Gd 5d": {"electrons_per_atom": 1.6, "centre_eV": -4.38, "lower_mark_eV": -9.9, "upper_mark_eV": -0.4}, "Gd 4f": {"electrons_per_atom": 7.1, "centre_eV": -6.39, "lower_mark_eV": -6.5, "upper_mark_eV": -6.3}, "B 2p": {"electrons_per_atom": 2.5, "centre_eV": -5.43, "lower_mark_eV": -12.0, "upper_mark_eV": -2.4}}, "states_at_the_fermi_level_per_eV_per_atom": 0.086, "mean_states_per_eV_per_atom_in_ranges_from_the_fermi_level": {"−1.5 to 0 eV": 0.058, "−0.3 to 0 eV": 0.08, "0 to 0.3 eV": 0.092, "0 to 1.5 eV": 0.41}, "shares_at_the_fermi_level_percent": {"B 2p": 42, "Gd 5d": 31, "Gd 4f": 16, "Ra 6d": 8, "the rest": 3}, "states_at_the_fermi_level_per_eV_per_atom_of_its_element": {"Ra 6d": 0.099, "Gd 5d": 0.37, "Gd 4f": 0.19, "B 2p": 0.042}}, "structure": {"cell": {"a": 4.2, "c": 8.427}, "sites": [["Ra", "1a", 0, 0, 0], ["Gd", "1b", 0, 0, 0.5], ["B", "2h", 0.5, 0.5, 0.1066], ["B", "2h", 0.5, 0.5, 0.4028], ["B", "8t", 0.2021, 0.5, 0.2581]], "relaxed_in": "r²SCAN", "starting_structure": "a guess, made by putting other elements into another crystal's structure, with its cell estimated from like compounds, by learned potentials and a fit to DFT's volumes"}, "ground_state": {"method": "r²SCAN", "program": "our DFT code", "energy_above_hull_meV_per_atom": 2, "magnetic_order": "antiferromagnetic"}, "notes_on_the_results": {"notes": ["Within 1.5 eV of the Fermi level the density of states, per eV and atom and averaged over about 0.1 eV, is highest (1.75) at +0.70 eV. It stays above half of that from +0.58 to +0.83 eV. Within 1.5 eV of the Fermi level it is lowest (0.033) at −1.05 eV."]}, "run_times": {"this_property": ["Our DFT code, r²SCAN single point with density of states, 2 runs (28 atoms, 225 k-points, 1,296-point k-mesh for the density of states, spin-polarised): 49 to 82 s each on 16 vCPUs.", "Of these, the runs added for the analysis of the shells (methods run: r²SCAN) used 22 vCPU-minutes.", "Of these, the runs added for the analysis of the Fermi level (methods run: r²SCAN) used 13 vCPU-minutes.", "A calculation may also rest on runs that weren't added for it."]}}